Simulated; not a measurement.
{"series": "Reactions with SiH2Cl2 in the gas: exchange of ligands, by its Si–Cl, at a precursor's Me-amd", "what_changes": "the precursor, which may be a fragment of one or the product of its earlier exchanges, and may never have been made", "about": "These values are gathered from the members' own records, and the series may have further members that aren't given here. A pair of members is compared in the methods that have both. The methods disagree on it if two put it in opposite orders, each by more than any stated margin, and it's otherwise too close to tell if one is within that margin. Signs are counted likewise. A percentage is null where the mean size is within the margin. Agreement between methods doesn't show that they're right.", "quantities": [{"quantity": "the reaction's enthalpy at 298 K, in kJ/mol", "methods_and_checks": ["Single points in def2-TZVPD in PySCF, on ωB97X-D3(BJ) structures (or in a few cases ωB97X-V's) that the learned potential OrbMol-v2 proposed, with harmonic thermal terms. Each is one reaction of free molecules in the gas, which was listed by rule, and the pair may react faster in another way. Against measurements on small molecules, ωB97M-V missed three of our five marks. Its reaction enthalpies are off by 7 kJ/mol on average (8%) in 27 cases with no transition metal, which passed, and by 20 (24%) in 14 with one, which missed. Its 16 rates of abstraction are off threefold on average, which passed. Its 12 other rates are off twentyfold, and their changes between like cases by 106%, which missed. The worst are its only two of transition metals: Ti(NMe2)4 with NH3 is ten million times too slow, for no known reason, and Fe(CO)4 with H2, which changes spin, 20,000 times too fast. Its 20 activation energies are off by 7 kJ/mol (42%), which missed. In that order CCSD(T), which lacks that Ti case, is off by 6%, 16%, elevenfold, eightfold and 21%. Four more cases have no calculated rate. Nearly all the rates are of silanes and germanes, and none is of Mo, W, Ru, Rh or Ir, nor of an exchange between centres, a silylation, an addition to an oxo or a transfer of O."], "members": [{"member": "Co(Me-amd)2 + SiH2Cl2 → Co(Me-amd)Cl + SiH2ClN(C(CH3)(NCH3))(CH3) (Me-amd is N,N'-dimethylacetamidinate, C4H9N2) (Co(Me-amd)2 as a quartet) (Co(Me-amd)Cl as a quartet)", "ωB97M-V": -23.5, "PW6B95-D3(BJ)": -27.6, "PBE0-D3(BJ)": -27.1, "r²SCAN-D4": -22.3}, {"member": "Cu(Me-amd) + SiH2Cl2 → CuCl + SiH2ClN(C(CH3)(NCH3))(CH3) (Me-amd is N,N'-dimethylacetamidinate, C4H9N2)", "note": "Its own record has doubts.", "ωB97M-V": -63.4, "PW6B95-D3(BJ)": -65.0, "PBE0-D3(BJ)": -65.7, "r²SCAN-D4": -51.7}, {"member": "Ir(Me-amd)(CO)2 + SiH2Cl2 → IrCl(CO)2 + SiH2ClN(C(CH3)(NCH3))(CH3) (Me-amd is N,N'-dimethylacetamidinate, C4H9N2)", "ωB97M-V": 81.9, "PW6B95-D3(BJ)": 74.1, "PBE0-D3(BJ)": 76.7, "r²SCAN-D4": 78.0}, {"member": "Ni(Me-amd)2 + SiH2Cl2 → Ni(Me-amd)Cl + SiH2ClN(C(CH3)(NCH3))(CH3) (Me-amd is N,N'-dimethylacetamidinate, C4H9N2) (Ni(Me-amd)Cl as a triplet)", "note": "Its own record has doubts.", "ωB97M-V": -13.2, "PW6B95-D3(BJ)": -15.5, "PBE0-D3(BJ)": -21.9, "r²SCAN-D4": 0.5}, {"member": "Rh(Me-amd)(CO)2 + SiH2Cl2 → RhCl(CO)2 + SiH2ClN(C(CH3)(NCH3))(CH3) (Me-amd is N,N'-dimethylacetamidinate, C4H9N2)", "note": "Its own record has doubts.", "ωB97M-V": 58.5, "PW6B95-D3(BJ)": 52.4, "PBE0-D3(BJ)": 55.6, "r²SCAN-D4": 67.8}, {"member": "Ru(Me-amd)2(CO)2 + SiH2Cl2 → Ru(Me-amd)Cl(CO)2 + SiH2ClN(C(CH3)(NCH3))(CH3) (Me-amd is N,N'-dimethylacetamidinate, C4H9N2)", "note": "Its own record has doubts.", "ωB97M-V": 42.9, "PW6B95-D3(BJ)": 35.2, "PBE0-D3(BJ)": 36.7, "r²SCAN-D4": 41.3}, {"member": "Sc(Me-amd)Cp2 + SiH2Cl2 → ScCp2Cl + SiH2ClN(C(CH3)(NCH3))(CH3) (Me-amd is N,N'-dimethylacetamidinate, C4H9N2) (Cp is cyclopentadienyl, C5H5)", "ωB97M-V": -2.5, "PW6B95-D3(BJ)": -9.5, "PBE0-D3(BJ)": -9.4, "r²SCAN-D4": -1.7}], "agreement": {"margin": 4.0, "all methods": {"on_each_member's_sign": {"agree": 5, "disagree": 0, "too_close_to_tell": 2}, "on_each_pair's_order": {"agree": 20, "disagree": 0, "too_close_to_tell": 1}}, "PW6B95-D3(BJ) against ωB97M-V": {"on_each_member's_sign": {"agree": 6, "disagree": 0, "too_close_to_tell": 1}, "on_each_pair's_order": {"agree": 21, "disagree": 0}, "mean_difference": -5.23, "mean_absolute_difference_as_percent_of_the_mean_size": 12.8, "mean_absolute_difference_in_changes_between_members_as_percent_of_their_mean_size": 4.9}, "PBE0-D3(BJ) against ωB97M-V": {"on_each_member's_sign": {"agree": 6, "disagree": 0, "too_close_to_tell": 1}, "on_each_pair's_order": {"agree": 21, "disagree": 0}, "mean_difference": -5.11, "mean_absolute_difference_as_percent_of_the_mean_size": 12.5, "mean_absolute_difference_in_changes_between_members_as_percent_of_their_mean_size": 4.5}, "r²SCAN-D4 against ωB97M-V": {"on_each_member's_sign": {"agree": 5, "disagree": 0, "too_close_to_tell": 2}, "on_each_pair's_order": {"agree": 20, "disagree": 0, "too_close_to_tell": 1}, "mean_difference": 4.46, "mean_absolute_difference_as_percent_of_the_mean_size": 14.8, "mean_absolute_difference_in_changes_between_members_as_percent_of_their_mean_size": 13.4}}}, {"quantity": "the enthalpy of the fastest path's highest saddle over the free reactants at 298 K, in kJ/mol", "methods_and_checks": ["Single points in def2-TZVPD in PySCF, on ωB97X-D3(BJ) structures (or in a few cases ωB97X-V's) that the learned potential OrbMol-v2 proposed, with harmonic thermal terms. Each is one reaction of free molecules in the gas, which was listed by rule, and the pair may react faster in another way. Against measurements on small molecules, ωB97M-V missed three of our five marks. Its reaction enthalpies are off by 7 kJ/mol on average (8%) in 27 cases with no transition metal, which passed, and by 20 (24%) in 14 with one, which missed. Its 16 rates of abstraction are off threefold on average, which passed. Its 12 other rates are off twentyfold, and their changes between like cases by 106%, which missed. The worst are its only two of transition metals: Ti(NMe2)4 with NH3 is ten million times too slow, for no known reason, and Fe(CO)4 with H2, which changes spin, 20,000 times too fast. Its 20 activation energies are off by 7 kJ/mol (42%), which missed. In that order CCSD(T), which lacks that Ti case, is off by 6%, 16%, elevenfold, eightfold and 21%. Four more cases have no calculated rate. Nearly all the rates are of silanes and germanes, and none is of Mo, W, Ru, Rh or Ir, nor of an exchange between centres, a silylation, an addition to an oxo or a transfer of O."], "members": [{"member": "Ir(Me-amd)(CO)2 + SiH2Cl2 → IrCl(CO)2 + SiH2ClN(C(CH3)(NCH3))(CH3) (Me-amd is N,N'-dimethylacetamidinate, C4H9N2)", "ωB97M-V": 34.5, "PW6B95-D3(BJ)": 41.7, "PBE0-D3(BJ)": 39.4, "r²SCAN-D4": 46.8}, {"member": "Ni(Me-amd)2 + SiH2Cl2 → Ni(Me-amd)Cl + SiH2ClN(C(CH3)(NCH3))(CH3) (Me-amd is N,N'-dimethylacetamidinate, C4H9N2) (Ni(Me-amd)Cl as a triplet)", "note": "Its own record has doubts.", "ωB97M-V": -31.5, "PW6B95-D3(BJ)": -27.3, "PBE0-D3(BJ)": -31.8, "r²SCAN-D4": -13.2}, {"member": "Rh(Me-amd)(CO)2 + SiH2Cl2 → RhCl(CO)2 + SiH2ClN(C(CH3)(NCH3))(CH3) (Me-amd is N,N'-dimethylacetamidinate, C4H9N2)", "note": "Its own record has doubts.", "ωB97M-V": 16.5, "PW6B95-D3(BJ)": 22.4, "PBE0-D3(BJ)": 20.9, "r²SCAN-D4": 31.8}, {"member": "Ru(Me-amd)2(CO)2 + SiH2Cl2 → Ru(Me-amd)Cl(CO)2 + SiH2ClN(C(CH3)(NCH3))(CH3) (Me-amd is N,N'-dimethylacetamidinate, C4H9N2)", "note": "Its own record has doubts.", "ωB97M-V": 0.0, "PW6B95-D3(BJ)": 5.7, "PBE0-D3(BJ)": 9.1, "r²SCAN-D4": 12.6}, {"member": "Sc(Me-amd)Cp2 + SiH2Cl2 → ScCp2Cl + SiH2ClN(C(CH3)(NCH3))(CH3) (Me-amd is N,N'-dimethylacetamidinate, C4H9N2) (Cp is cyclopentadienyl, C5H5)", "ωB97M-V": 9.0, "PW6B95-D3(BJ)": 2.6, "PBE0-D3(BJ)": 8.3, "r²SCAN-D4": 14.5}], "agreement": {"margin": 4.0, "all methods": {"on_each_member's_sign": {"agree": 3, "disagree": 0, "too_close_to_tell": 2}, "on_each_pair's_order": {"agree": 9, "disagree": 0, "too_close_to_tell": 1}}, "PW6B95-D3(BJ) against ωB97M-V": {"on_each_member's_sign": {"agree": 3, "disagree": 0, "too_close_to_tell": 2}, "on_each_pair's_order": {"agree": 9, "disagree": 0, "too_close_to_tell": 1}, "mean_difference": 3.32, "mean_absolute_difference_as_percent_of_the_mean_size": 32.1, "mean_absolute_difference_in_changes_between_members_as_percent_of_their_mean_size": 19.5}, "PBE0-D3(BJ) against ωB97M-V": {"on_each_member's_sign": {"agree": 4, "disagree": 0, "too_close_to_tell": 1}, "on_each_pair's_order": {"agree": 9, "disagree": 0, "too_close_to_tell": 1}, "mean_difference": 3.48, "mean_absolute_difference_as_percent_of_the_mean_size": 21.2, "mean_absolute_difference_in_changes_between_members_as_percent_of_their_mean_size": 16.7}, "r²SCAN-D4 against ωB97M-V": {"on_each_member's_sign": {"agree": 4, "disagree": 0, "too_close_to_tell": 1}, "on_each_pair's_order": {"agree": 9, "disagree": 0, "too_close_to_tell": 1}, "mean_difference": 12.8, "mean_absolute_difference_as_percent_of_the_mean_size": 69.9, "mean_absolute_difference_in_changes_between_members_as_percent_of_their_mean_size": 19.3}}}]}